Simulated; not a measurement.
{"material": "Fm-3m PbS(100) on Fm-3m CrN(100)", "family": "junctions of semiconductors and insulators", "design": {"substrate": "CrN", "film": "PbS", "fit": 1}, "method": "One abrupt interface between two stoichiometric slabs in vacuum, at 0 K, with the film strained to the substrate. Indices are on the axes of each space group's standard setting. Each crystal was relaxed beforehand in r²SCAN+rVV10 in VASP. The learned potential PET-MAD ranked its faces and endings, and with D3 chose the arrangement, and but for magnetic metals and some other magnets set the film's thinning and inner displacements and each slab's far face, which DFT holds as they are. r²SCAN+rVV10 in our DFT code (PAW, 480 eV, dipole correction) relaxed up to 6 Å on each side of the interface, and the same atoms of each slab alone, for up to three pairs of endings. The values are those of the pair with the highest work of separation less the cost of its two cuts, which is the potential's less what the bare slabs gain in DFT. Band edges are those of the unstrained bulk crystals in HSE06, plus any spin–orbit shift, lined up by the atoms' potentials in each slab's middle, and followed to the interface along any field there. The spin–orbit shifts of PbS are HSE06's own, on that build. They're how far the whole zone's edges move, against the mean potential, when the coupling is turned on.", "check_against_measurements": {"summary": "The valence offsets were compared with published measurements on 103 pairs, whatever face was measured, and the conduction offsets on 40, many of them derived from measured gaps. They were 0.91 and 0.93 eV off (root mean square). Half of the valence offsets were within 0.38 eV, but 19 missed by over 1 eV, and the worst by 3.9 eV. Sorted afterwards, those with a face that is said to be made neutral by a partly filled plane, or with a warning of a field, did no better than predicting no change, and those with a gap of over 6 eV were about 1.2 eV off. The work and the dipole are unchecked. About a fifth of the library was added after this comparison: most of its magnets, ordered alloys and semimetals, every crystal of over 24 atoms, and those with Pr, Nd or a noble gas.", "properties": {"valence offset": {"bar": "missed, with a mean error in a change of 0.92 eV, against a bar of 0.35 and 1.76 for predicting no change", "least_change_taken_as_resolved": "0.95 eV"}, "conduction offset": {"bar": "missed, with a mean error in a change of 0.70 eV, against a bar of 0.35 and 1.42 for predicting no change", "least_change_taken_as_resolved": "0.95 eV"}}}, "known_limit": "Our DFT code often warns that a k-mesh, which is shifted off Γ, lacks the crystal's symmetry. For 107 bulk crystals with that warning, the HSE06 gaps were within 0.1 eV of VASP's. Its effect on the slabs is untested.", "warnings": ["Real CrN has another antiferromagnetic order than this one.", "HSE06 can miss a magnet's gap by over 1 eV. It makes those of iron(III)'s and chromium(III)'s oxides too wide, and those of manganese(II)'s compounds too narrow.", "Nothing tests how far the two crystals would react in time, or whether this interface could be grown. Other faces, endings or oxygen contents can give very different values."], "caution": "Some of these results are doubtful; see the notes after them.", "substrate": {"formula": "CrN", "space_group": "Fm-3m", "lattice_lengths_A": [4.15, 4.15, 4.15], "face": "(100)", "cells_in_the_ending": 1, "outer_planes_before_relaxing": "Cr₂N₂, Cr₂N₂ at 2.1 Å", "on_the_relaxed_bare_face": "each element's outermost atom lies at a depth of 0.0 Å for N and 0.1 Å for Cr", "space_group_note": "The group is that without the spins. The cell was relaxed in a magnetic order of lower symmetry.", "hse06_gap_eV": 1.6, "r2scan_rvv10_gap_without_spin_orbit_coupling_eV": 0.29, "spin_orbit_coupling_included": false, "bare_ionisation_energy_eV": 4.91, "bare_electron_affinity_eV": 3.3}, "film": {"formula": "PbS", "space_group": "Fm-3m", "lattice_lengths_A": [5.944, 5.944, 5.944], "face": "(100)", "cells_in_the_ending": 1, "outer_planes_before_relaxing": "PbS, PbS at 3.0 Å", "on_the_relaxed_bare_face": "each element's outermost atom lies at a depth of 0.0 Å for Pb and 0.1 Å for S", "note": "The lattice lengths are the unstrained crystal's, and the bare levels the strained film's.", "hse06_gap_eV": 0.3, "r2scan_rvv10_gap_without_spin_orbit_coupling_eV": 0.59, "spin_orbit_coupling_included": true, "bare_ionisation_energy_eV": 4.32, "bare_electron_affinity_eV": 4.02}, "fit": "2 cells of PbS(100) on 2 of CrN(100), with [010] along [01-1], in 34.4 Å² and 120 atoms; the film is strained by +0.4% and −3.0% in the plane and +0.6% along its normal", "values": {"valence_offset_eV": -0.02, "conduction_offset_eV": -1.32, "work_of_separation_J_per_m2": 1.01, "shortest_distance_across_A": 2.7, "interface_dipole_eV": -0.61, "alignment": "between types I and II, as the two valence edges are nearly level"}, "standard_errors": {"valence_offset_eV": 0.2, "conduction_offset_eV": 0.2, "interface_dipole_eV": 0.2}, "definitions": {"valence_offset_eV": "The film's valence edge less the substrate's.", "conduction_offset_eV": "The film's conduction edge less the substrate's.", "work_of_separation_J_per_m2": "The energy to part the interface into two relaxed slabs, with the film still strained.", "shortest_distance_across_A": "The shortest distance between an atom of the substrate and one of the film.", "interface_dipole_eV": "How far joining raises the film's levels against the substrate's, from where a common vacuum level puts them.", "standard_errors": "Rough allowances for tied endings, a field in a slab, charge in r²SCAN's bands or a semimetal's gap on the k-mesh. They aren't statistical, and leave out the method's own error."}, "search": ["the learned potential PET-MAD, with D3's dispersion, relaxed 32 placings, and has a work of separation of 0.76 J/m² for this one", "CrN ends, before relaxing and in one cell of its face, in Cr₂N₂, Cr₂N₂ at 2.1 Å", "PbS ends, before relaxing and in one cell of its face, in PbS, PbS at 3.0 Å", "the potential has no spin, and was given Al in place of Cr", "in the search, magnetic CrN kept its bulk's structure throughout"], "other_endings": [], "bonding": "shortest distance across 2.70 Å (S–Cr, the film's atom first); contacts within 1.17 times their covalent radii and 0.7 Å of both atoms' shortest: S–Cr 5.8 per nm² at 2.70 Å, Pb–Cr 5.8 per nm² at 2.87 Å", "magnetism": ["bulk CrN is antiferromagnetic, with 2.8 µB on Cr, which came lowest from 3 collinear starts in VASP's r²SCAN before it was relaxed, by 23 meV for each magnetic atom; longer and non-collinear orders weren't tried, and the real crystal's may differ", "in our DFT code's spheres, which differ from VASP's, its magnetic atoms nearest the interface have 2.2 to 2.4 µB on Cr, against 2.3 µB on Cr at the bare face; inside the slab they have 2.4 µB on Cr", "CrN's cells are counted as magnetic ones, and its slab's moments needn't cancel", "with spins started as in the bulk, the joined cell has 0.0 µB, and its parts 0.0"], "moments_of_the_structures_atoms_bohr_magnetons": [2.42, -0.0, -2.42, 0.0, 2.35, 0.04, -2.35, -0.04, 2.37, -0.0, -2.37, 0.0, 2.36, -0.0, -2.36, 0.0, 2.36, 0.0, -2.37, -0.0, 2.36, -0.0, -2.36, -0.0, 2.37, 0.0, -2.37, -0.0, 2.36, -0.0, -2.36, -0.0, 2.37, 0.0, -2.35, 0.0, 2.3, -0.03, -2.3, 0.02, 2.41, 0.01, -2.22, 0.01, 2.42, -0.0, -2.42, 0.0, 2.35, 0.04, -2.35, -0.04, 2.37, -0.0, -2.37, 0.0, 2.36, -0.0, -2.36, 0.0, 2.37, 0.0, -2.36, -0.0, 2.36, 0.0, -2.36, 0.0, 2.37, 0.0, -2.37, -0.0, 2.36, 0.0, -2.36, 0.0, 2.35, -0.0, -2.37, -0.0, 2.3, -0.02, -2.3, 0.03, 2.22, -0.01, -2.41, -0.01, -0.0, 0.0, 0.0, -0.0, -0.0, 0.0, 0.0, -0.0, -0.0, 0.0, 0.0, -0.0, -0.0, -0.0, 0.0, -0.01, 0.0, -0.0, -0.0, 0.0, 0.0, -0.0, -0.0, 0.0, 0.0, -0.0, -0.0, 0.0, 0.0, 0.0, -0.0, 0.01], "structure": {"cell_A": [[0.0, 5.765, 0.0], [-5.971, 0.0, 0.0], [0.0, 0.0, 57.6]], "symbols": "Cr N Cr N Cr N Cr N Cr N Cr N Cr N Cr N Cr N Cr N Cr N Cr N Cr N Cr N Cr N Cr N Cr N Cr N Cr N Cr N Cr N Cr N Cr N Cr N Cr N Cr N Cr N Cr N Cr N Cr N Cr N Cr N Cr N Cr N Cr N Cr N Cr N Cr N Cr N Cr N Cr N Cr N Cr N Cr N Pb S Pb S Pb S Pb S Pb S Pb S Pb S Pb S Pb S Pb S Pb S Pb S Pb S Pb S Pb S Pb S", "substrate_atoms": 88, "positions_from_the_learned_potential_A": [[-0.0, 1.84, 6.54], [-1.49, 3.28, 6.54], [-0.0, 4.72, 6.54], [-1.49, 0.4, 6.54], [-1.49, 3.38, 8.61], [-0.0, 4.83, 8.61], [-1.49, 0.5, 8.61], [-0.0, 1.94, 8.61], [-0.0, 4.93, 10.68], [-1.49, 0.61, 10.68], [-0.0, 2.05, 10.68], [-1.49, 3.49, 10.68], [-1.49, 0.71, 12.76], [-0.0, 2.15, 12.76], [-1.49, 3.59, 12.76], [-0.0, 5.03, 12.76], [-0.0, 2.26, 14.83], [-1.49, 3.7, 14.83], [-0.0, 5.14, 14.83], [-1.49, 0.82, 14.83], [-1.49, 3.8, 16.9], [-0.0, 5.24, 16.9], [-1.49, 0.92, 16.9], [-0.0, 2.36, 16.9], [-0.0, 5.35, 18.97], [-1.49, 1.02, 18.97], [-0.0, 2.47, 18.97], [-1.49, 3.91, 18.97], [-1.49, 1.13, 21.04], [-0.0, 2.57, 21.04], [-1.49, 4.01, 21.04], [-0.0, 5.45, 21.04], [-0.0, 2.67, 23.12], [-1.49, 4.12, 23.12], [-0.0, 5.56, 23.12], [-1.49, 1.23, 23.12], [-1.49, 4.22, 25.19], [0.0, 5.66, 25.19], [-1.49, 1.34, 25.19], [-0.0, 2.78, 25.19], [-2.99, -0.0, 27.26], [-1.49, 1.44, 27.26], [-2.99, 2.88, 27.26], [-1.49, 4.32, 27.26], [-2.99, 1.84, 6.54], [-4.48, 3.28, 6.54], [-2.99, 4.72, 6.54], [-4.48, 0.4, 6.54], [-4.48, 3.38, 8.61], [-2.99, 4.83, 8.61], [-4.48, 0.5, 8.61], [-2.99, 1.94, 8.61], [-2.99, 4.93, 10.68], [-4.48, 0.61, 10.68], [-2.99, 2.05, 10.68], [-4.48, 3.49, 10.68], [-4.48, 0.71, 12.76], [-2.99, 2.15, 12.76], [-4.48, 3.59, 12.76], [-2.99, 5.03, 12.76], [-2.99, 2.26, 14.83], [-4.48, 3.7, 14.83], [-2.99, 5.14, 14.83], [-4.48, 0.82, 14.83], [-4.48, 3.8, 16.9], [-2.99, 5.24, 16.9], [-4.48, 0.92, 16.9], [-2.99, 2.36, 16.9], [-2.99, 5.35, 18.97], [-4.48, 1.02, 18.97], [-2.99, 2.47, 18.97], [-4.48, 3.91, 18.97], [-4.48, 1.13, 21.04], [-2.99, 2.57, 21.04], [-4.48, 4.01, 21.04], [-2.99, 5.45, 21.04], [-2.99, 2.67, 23.12], [-4.48, 4.12, 23.12], [-2.99, 5.56, 23.12], [-4.48, 1.23, 23.12], [-4.48, 4.22, 25.19], [-2.99, 5.66, 25.19], [-4.48, 1.34, 25.19], [-2.99, 2.78, 25.19], [0.0, 0.0, 27.26], [-4.48, 1.44, 27.26], [0.0, 2.88, 27.26], [-4.48, 4.32, 27.26], [-3.2, 5.75, 51.06], [-0.2, 5.75, 50.99], [-0.22, 5.75, 48.21], [-3.2, 5.75, 48.27], [-3.21, 5.76, 45.1], [-0.22, 5.76, 45.1], [-0.22, 5.76, 42.11], [-3.21, 5.76, 42.11], [-3.21, 5.76, 39.12], [-0.22, 5.76, 39.12], [-0.22, 5.76, 36.13], [-3.21, 5.76, 36.13], [-3.19, 5.75, 33.06], [-0.2, 5.74, 32.94], [-0.33, 5.74, 30.18], [-3.08, 5.74, 30.25], [-0.22, 2.87, 51.06], [-3.19, 2.87, 50.99], [-3.2, 2.87, 48.21], [-0.22, 2.87, 48.27], [-0.22, 2.87, 45.1], [-3.21, 2.87, 45.1], [-3.21, 2.87, 42.11], [-0.22, 2.87, 42.11], [-0.22, 2.87, 39.12], [-3.21, 2.87, 39.12], [-3.21, 2.87, 36.13], [-0.22, 2.87, 36.13], [-0.21, 2.86, 33.05], [-3.18, 2.86, 32.95], [-3.32, 2.86, 30.19], [-0.1, 2.86, 30.25]], "relaxed_positions_A": [[0.0, 1.84, 6.54], [-1.49, 3.28, 6.54], [0.0, 4.72, 6.54], [-1.49, 0.4, 6.54], [-1.49, 3.38, 8.61], [0.0, 4.83, 8.61], [-1.49, 0.5, 8.61], [0.0, 1.94, 8.61], [0.0, 4.93, 10.68], [-1.49, 0.61, 10.68], [0.0, 2.05, 10.68], [-1.49, 3.49, 10.68], [-1.49, 0.71, 12.76], [0.0, 2.15, 12.76], [-1.49, 3.59, 12.76], [0.0, 5.03, 12.76], [0.0, 2.26, 14.83], [-1.49, 3.7, 14.83], [0.0, 5.14, 14.83], [-1.49, 0.82, 14.83], [-1.49, 3.8, 16.9], [0.0, 5.24, 16.9], [-1.49, 0.92, 16.9], [0.0, 2.36, 16.9], [0.0, 5.35, 18.97], [-1.49, 1.02, 18.97], [0.0, 2.47, 18.97], [-1.49, 3.91, 18.97], [-1.49, 1.13, 21.04], [0.0, 2.57, 21.04], [-1.49, 4.01, 21.04], [0.0, 5.45, 21.04], [-0.0, 2.67, 23.13], [-1.49, 4.12, 23.11], [0.0, 5.56, 23.1], [-1.49, 1.23, 23.11], [-1.49, 4.23, 25.2], [0.0, 5.65, 25.19], [-1.49, 1.34, 25.2], [0.0, 2.77, 25.23], [-2.99, -0.01, 27.33], [-1.5, 1.43, 27.23], [-2.97, 2.89, 27.14], [-1.49, 4.32, 27.23], [-2.99, 1.84, 6.54], [-4.48, 3.28, 6.54], [-2.99, 4.72, 6.54], [-4.48, 0.4, 6.54], [-4.48, 3.38, 8.61], [-2.99, 4.83, 8.61], [-4.48, 0.5, 8.61], [-2.99, 1.94, 8.61], [-2.99, 4.93, 10.68], [-4.48, 0.61, 10.68], [-2.99, 2.05, 10.68], [-4.48, 3.49, 10.68], [-4.48, 0.71, 12.76], [-2.99, 2.15, 12.76], [-4.48, 3.59, 12.76], [-2.99, 5.03, 12.76], [-2.99, 2.26, 14.83], [-4.48, 3.7, 14.83], [-2.99, 5.14, 14.83], [-4.48, 0.82, 14.83], [-4.48, 3.8, 16.9], [-2.99, 5.24, 16.9], [-4.48, 0.92, 16.9], [-2.99, 2.36, 16.9], [-2.99, 5.35, 18.97], [-4.48, 1.02, 18.97], [-2.99, 2.47, 18.97], [-4.48, 3.91, 18.97], [-4.48, 1.13, 21.04], [-2.99, 2.57, 21.04], [-4.48, 4.01, 21.04], [-2.99, 5.45, 21.04], [-2.98, 2.68, 23.1], [-4.48, 4.12, 23.11], [-2.99, 5.55, 23.13], [-4.48, 1.23, 23.11], [-4.48, 4.22, 25.2], [-2.98, 5.66, 25.23], [-4.48, 1.34, 25.2], [-2.98, 2.76, 25.19], [0.02, 0.0, 27.14], [-4.47, 1.44, 27.23], [-0.01, 2.88, 27.33], [-4.48, 4.32, 27.23], [-3.18, 5.74, 50.85], [-0.18, 5.74, 50.79], [-0.2, 5.74, 48.0], [-3.18, 5.74, 48.06], [-3.18, 5.75, 44.89], [-0.2, 5.75, 44.89], [-0.2, 5.75, 41.91], [-3.18, 5.75, 41.91], [-3.18, 5.75, 38.92], [-0.2, 5.75, 38.92], [-0.2, 5.75, 35.93], [-3.18, 5.75, 35.93], [-3.2, 5.75, 32.91], [-0.19, 5.75, 32.86], [-0.34, 5.75, 29.99], [-3.1, 5.75, 30.02], [-0.19, 2.86, 50.85], [-3.17, 2.86, 50.79], [-3.18, 2.86, 48.0], [-0.2, 2.86, 48.06], [-0.2, 2.86, 44.89], [-3.18, 2.86, 44.89], [-3.18, 2.86, 41.91], [-0.2, 2.86, 41.91], [-0.2, 2.86, 38.92], [-3.18, 2.86, 38.92], [-3.18, 2.86, 35.93], [-0.2, 2.86, 35.93], [-0.22, 2.87, 32.91], [-3.18, 2.87, 32.86], [-3.33, 2.87, 29.99], [-0.12, 2.87, 30.02]], "largest_force_eV_per_A": 0.078}, "notes_on_the_results": {"warnings": ["Spin–orbit coupling may close or invert PbS's gap, so its edges may be out by a few tenths of an eV.", "In r²SCAN's narrower gaps the two crystals' bands overlap, so charge that passes between them may make the offsets too small.", "The comparison with measurements had no search of the whole zone, and took every spin–orbit shift from r²SCAN, so it doesn't test how the edges of PbS are found here."]}, "run_times": ["structure search with the learned potential PET-MAD and D3 (120 atoms): 161 s on 16 vCPUs (AMD EPYC).", "r²SCAN+rVV10 potentials and edges of a bulk crystal in our DFT code, 2 runs (2 to 4 atoms): 5 s each on 16 vCPUs (AMD EPYC).", "HSE06 band edges of a bulk crystal in our DFT code, 2 runs (2 to 4 atoms): 8 to 26 s each on 16 vCPUs (AMD EPYC, Intel Xeon).", "r²SCAN+rVV10 relaxation of a slab in our DFT code, 3 runs (32 to 120 atoms): 40 to 1,581 s each on 16 vCPUs (AMD EPYC).", "r²SCAN+rVV10 single point of a slab in our DFT code, 3 runs (32 to 120 atoms): 28 to 310 s each on 16 vCPUs (AMD EPYC, Intel Xeon).", "HSE06 band edges of CrN, at listed points and over the zone, in our DFT code (4 atoms): 9 s on 16 vCPUs (AMD EPYC).", "HSE06 band edges of PbS, at listed points and over the zone, in our DFT code (2 atoms): 9 s on 16 vCPUs (AMD EPYC).", "HSE06 band edges of PbS over the zone, without and with spin–orbit coupling, each started from r²SCAN, in our DFT code (2 atoms): 54 s on 16 vCPUs (Intel Xeon)."]}